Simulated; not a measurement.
{"property": "binding of a point defect to a dislocation", "host": "Ta", "host_structure": "bcc", "dislocation": "⟨100⟩ edge dislocation", "burgers_vector": "⟨100⟩, 3.28 Å long", "line": "⟨011⟩", "glide_plane": "{011}", "defect": "Nb in place of Ta", "series": ["Substitutes for Ta, and its vacancy, at the ⟨100⟩ edge dislocation in Ta, by defect", "Nb in place of Ta at the dislocations of Ta, by dislocation", "Substitutional Nb at the ⟨100⟩ edge dislocation in bcc elements, by host"], "definition": "The defect's energy in the perfect crystal less that at its best place found at the core, each over the same cell without it, so that a positive value means attraction. The defect is defined by the atoms added and removed, and may take any shape.", "cell": "A periodic cell of 408 atoms, 9.3 Å long along the line, has two straight dislocations of opposite sign. Each lies 19 Å from the nearest other, and the cell was strained to cancel its mean normal stresses across the line, which leaves shear stresses of up to 0.1 GPa. One dislocation takes the defect.", "method": "Plane-wave PAW DFT in our DFT code, at 0 K, with no vibrations or spin–orbit coupling. Every run has a cutoff of 330 eV (the middle of its fade, and below the program's default for many elements), with our DFT code's larger frozen core for Ta, and Gaussian smearing of 0.25 eV. PBEsol relaxed the structures, at its own lattice. The values in r²SCAN and RPBE are single points on those, scaled to each one's own volume. Each supercell's energy follows our DFT code's search for lower electronic states, magnetic ones included. The reference is a perfect supercell of 252 atoms with the same length along the line. Forces are under 0.02 eV/Å, with the atoms over 11 Å across the line from the defect held, on a 1×1×2 k-mesh that is shifted by a quarter step. Half-shifted meshes of 2×2×7 and 3×3×7 in the two cells, run from the same moments with no new search, change PBEsol's binding by +0.00 eV, which is added to each method's value. They also decide between places within 0.08 eV.", "search": "At the core the learned potential PET-MAD made 47 relaxations, from unlike sites and from random leaps. DFT relaxed 4 structures: the lowest of those and some sites picked for their strain or bonding. The perfect crystal was searched likewise, with 1 in DFT.", "known_errors": "This kind of calculation narrowly missed its check against measurements. r²SCAN gave 9 of 13 bindings within a factor of 1.5 (median error 18%), while H in Al, N in Fe, O in Ta and Ag in Al were 36 to 70% too weak. Differences between like cases had 13 of 16 signs right, but a median error of 53%, where 50% was allowed. That covers only the hosts Al, Fe, Ni, Cu, Ag, Ta and W. In a test with embedded-atom potentials, this cell bound a vacancy 25% more strongly in W and 1% more strongly in Fe than a cell over twice as wide. In 5 DFT repeats, a line at least half as long again changed the binding by 0.015 eV (3%) on average. In 11 random cases, a search twice as wide and from another seed changed none by over 0.03 eV (3%). On nine bindings in Al, Cu, Mo and W, eight of them in smaller cells, r²SCAN in VASP differed by 0.012 eV (2%) on average, and by at most 0.035 eV (9%). On 27 in Al, Nb and Ta it differed by 0.029 eV (4%) on average, and most for Fe, whose moments differed too: by 0.12 eV (14%) in Ta, and by 0.23 eV in Nb, where our DFT code found no binding. In 58 tests of r²SCAN, PBEsol and RPBE on small cells, these settings gave forces within 0.5% of those at 600 eV with the default cores.", "binding_energy_eV": {"PBEsol": 0.08, "r²SCAN": 0.11, "RPBE": 0.08}, "agreement": "All find attraction. They span 0.03 eV, or 33% of their mean size.", "by_place": {"about": "PBEsol's binding at each unlike place that it relaxed, on the relaxations' mesh, plus the finer meshes' change of the best place's binding. So the other rows can be 0.1 eV off.", "columns": ["x from the core's middle (Å)", "y", "the clean site's volume (% over the crystal's)", "nearest atoms", "binding (eV)"], "rows": [[0.7, 1.5, 23.6, "8 Ta at 2.66–3.29 Å", 0.08], [0.3, -1.1, -9.6, "11 Ta at 2.67–3.22 Å", 0.01], [-13.6, -0.2, 0.0, "14 Ta at 2.82–3.31 Å", 0.0, "between the dislocations"]]}, "structures_in_PBEsol": {"about": "Of the main states. Atoms are given in Å from the guest, with z along the line, and at the core y normal to {011}. The crystal's nearest neighbours are 2.84 Å apart. A Löwdin charge depends on its basis, and suits only a comparison of the two places.", "clean_core": {"atoms_unlike_the_crystal's_by_common_neighbour_analysis_in_4.64_ang_of_line": {"other": 10}}, "at_the_core": {"ang_from_the_core's_middle": 1.7, "side": "away from the extra half-plane (stretched)", "clean_site's_Voronoi_volume_percent_over_the_crystal's": 23.6, "nearest_atoms": "8 Ta at 2.66–3.29 Å", "ang_off_its_site": 0.04, "host_atoms_that_moved_over_0.3_bonds": 0, "Lowdin_charge_e": 0.16, "moment_added_to_the_cell_muB": 0.0, "atoms": ["Nb 0.00 0.00 0.00", "Ta -0.38 -2.63 0.01", "Ta 1.52 2.25 0.01", "Ta -2.04 2.14 0.01", "Ta 1.97 0.20 -2.33", "Ta 1.97 0.20 2.33", "Ta -0.28 2.14 -2.32", "Ta -0.28 2.14 2.34", "Ta 2.48 -2.16 0.01", "Ta -2.52 0.18 -2.31", "Ta -2.52 0.18 2.34", "Ta 1.04 -2.34 -2.31", "Ta 1.04 -2.34 2.33", "Ta 3.69 0.29 0.01", "Ta -1.74 -2.42 -2.31", "Ta -1.74 -2.42 2.33", "Ta -3.18 -2.12 0.01"]}, "in_the_perfect_crystal": {"nearest_atoms": "14 Ta at 2.83–3.30 Å", "ang_off_its_site": 0.0, "host_atoms_that_moved_over_0.3_bonds": 0, "Lowdin_charge_e": 0.04, "moment_added_to_the_cell_muB": 0.0, "atoms": ["Nb 0.00 0.00 0.00", "Ta 1.64 -2.31 0.00", "Ta -1.63 2.31 0.00", "Ta -1.63 -2.31 0.00", "Ta 1.63 2.31 0.00", "Ta -1.64 0.00 2.31", "Ta -1.63 0.00 -2.31", "Ta 1.64 0.00 2.31", "Ta 1.64 0.00 -2.31", "Ta -3.30 0.00 0.00", "Ta 0.00 -2.33 -2.33", "Ta 0.00 2.33 2.33", "Ta 0.00 -2.33 2.33", "Ta 3.30 0.00 0.00", "Ta 0.00 2.33 -2.33"]}}, "run_times": ["PBEsol relaxation of the host alone in the dipole's cell, with a search for lower electronic states, in our DFT code (408 atoms): 94 s on one H100.", "a search of a defect's sites and shapes, with the learned potential PET-MAD, 2 runs (252 to 408 atoms): 230 to 396 s each on 16 vCPUs (AMD EPYC).", "PBEsol relaxation of the defect in the dipole's cell, with a search for lower electronic states, in our DFT code, 4 runs (408 atoms): 89 to 101 s each on one H100.", "PBEsol single point of the host alone in the dipole's cell, on a finer mesh, in our DFT code (408 atoms): 31 s on one H100.", "PBEsol single point of the defect in the dipole's cell, on a finer mesh, in our DFT code, 2 runs (408 atoms): 31 to 32 s each on one H100.", "r²SCAN single point of the defect in the dipole's cell, with a search for lower electronic states, in our DFT code (408 atoms): 149 s on one H100.", "r²SCAN single point of the host alone in the dipole's cell, with a search for lower electronic states, in our DFT code (408 atoms): 131 s on one H100.", "RPBE single point of the defect in the dipole's cell, with a search for lower electronic states, in our DFT code (408 atoms): 72 s on one H100.", "RPBE single point of the host alone in the dipole's cell, with a search for lower electronic states, in our DFT code (408 atoms): 87 s on one H100.", "PBEsol relaxation of the host alone in the perfect supercell, with a search for lower electronic states, in our DFT code (252 atoms): 33 s on one H100.", "PBEsol relaxation of the defect in the perfect supercell, with a search for lower electronic states, in our DFT code (252 atoms): 36 s on one H100.", "PBEsol single point of the host alone in the perfect supercell, on a finer mesh, in our DFT code (252 atoms): 27 s on one H100.", "PBEsol single point of the defect in the perfect supercell, on a finer mesh, in our DFT code (252 atoms): 25 s on one H100.", "r²SCAN single point of the defect in the perfect supercell, with a search for lower electronic states, in our DFT code (252 atoms): 56 s on one H100.", "r²SCAN single point of the host alone in the perfect supercell, with a search for lower electronic states, in our DFT code (252 atoms): 57 s on one H100.", "RPBE single point of the defect in the perfect supercell, with a search for lower electronic states, in our DFT code (252 atoms): 32 s on one H100.", "RPBE single point of the host alone in the perfect supercell, with a search for lower electronic states, in our DFT code (252 atoms): 38 s on one H100."]}